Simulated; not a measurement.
{"formula": "BaSr4", "space_group": "C2/m", "property": "plasma frequency and Fermi velocity", "method": {"name": "r²SCAN", "program": "The DFT code and BoltzTraP2 26.3.1", "known_error": "In our tests on 28 metals, its plasma frequencies missed the measured ones by 13% in the median and were mostly too high, most of all in the magnets Fe and FeSn, at 1.7 and 2.6 times the measured."}, "notes": ["BoltzTraP2 interpolated the bands from 11413 irreducible k-points. The sums over the Fermi surface are at 300 K, without spin–orbit coupling. The plasma frequency is Drude's, unscreened. All electrons are taken to have one mean free path λ, which isn't calculated. Correlations that make electrons heavier are left out."], "caution": "The crystal's structure or ground state is in some doubt; see the notes after the results.", "structure": {"cell": {"a": 11.922, "b": 6.93, "c": 8.066, "beta": 119.09}, "sites": [["Ba", "2a", 0, 0, 0], ["Sr", "4i", 0.2015, 0, 0.6038], ["Sr", "4i", 0.4017, 0, 0.2057]], "relaxed_in": "r²SCAN", "starting_structure": "a guess, made by putting other elements into another crystal's structure, and relaxing or resizing it with learned potentials"}, "values": {"plasma_frequency_eV": 1.86, "rms_fermi_velocity_1e5_m_per_s": 3.68, "resistivity_times_mean_free_path_1e-16_ohm_m2": 56.6, "lowest_plasma_frequency_eV": 1.58, "highest_plasma_frequency_eV": 2.17, "resistivity_times_mean_free_path_along_best_axis_1e-16_ohm_m2": 40.9, "resistivity_times_mean_free_path_along_worst_axis_1e-16_ohm_m2": 76.3}, "ground_state": {"method": "r²SCAN", "program": "dft", "energy_above_hull_meV_per_atom": 0, "magnetic_order": "none", "kind_of_order_is_decided_in_this_method": false}, "notes_on_the_results": {"notes": ["The plasma frequency is 2.17 eV at 12° from [10−1], 1.78 at 13° from [101] and 1.58 along b, with a root mean square of 1.86. On their own k-mesh, these sums have 0.57 states per eV and atom at the Fermi level.", "The resistivity times λ is 40.9 × 10⁻¹⁶ Ω m² at 11° from [10−1], 64.5 at 14° from [101] and 76.3 along b, with a harmonic mean of 56.6.", "The remaining notes are on the crystal's structure and ground state.", "The crystal's structure is within 0.1 Å of space group R-3m.", "No moments are counted, by the atomic spheres and the net moment, but the run that gives the ground state's energy is spin-polarised, which the real crystal may not be. Its spin density's absolute value adds up to 0.50 μB per atom. Other results here may be for a state without spin. A rougher run with a net moment of 1 μB held in the primitive cell lay 10.8 meV per atom lower, so a state with moments probably lies lower."]}, "run_times": {"this_property": ["r²SCAN single point with band energies (5 atoms, 160 k-points, bands at 70 k-points): 35 s on 4 vCPUs (Intel Xeon).", "r²SCAN single point with band energies, 46 runs (5 atoms): from 10 s (294 k-points, bands at 70 k-points) to 2.5 min (294 k-points, bands at 1,451 k-points, spin-polarised) on 16 vCPUs (Intel Xeon), summing to 40 min.", "BoltzTraP2, band interpolation and Boltzmann transport, 4 runs (5 atoms): from 5 s (16 bands, 70 irreducible k-points) to 19 s (15 bands, 1,530 irreducible k-points) on 4 vCPUs (AMD EPYC), summing to 37 s.", "BoltzTraP2, band interpolation and Boltzmann transport, 2 runs (5 atoms, 16 bands): 48 s (4,354 irreducible k-points) and 7.3 min (11,413 irreducible k-points) on 32 vCPUs (AMD EPYC).", "Together these used 15 vCPU-hours."]}}